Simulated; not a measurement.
{"film": "amorphous In–Mg oxide (In:Mg = 5:1)", "defect": "an oxygen vacancy", "series": "Oxygen vacancies in amorphous In–Mg oxide (In:Mg = 5:1), from site to site", "method": "Plane-wave PAW DFT in our DFT code, at the one k-point (¼, ¼, ¼) and at the film's own fixed lattice. r²SCAN found the structures, with the middle of a smooth cutoff at 330 eV in the searches and then at 540 eV. HSE06, DD-PBE0 and HISS are single points at those structures, at 510 eV. DD-PBE0 has 1/ε∞ = 0.254 of exact exchange, by the film's calculated ε∞, and HISS is a double range-separated hybrid. An even number of electrons was relaxed without spin, and then tested for a lower magnetic state in r²SCAN, but in the hybrids only at saddles with a narrow gap. \"HSE06, relaxed\" is no single point, but has each structure converged again in HSE06. At each charge DFT relaxed starting structures about the site, and for a full shell that stayed there a learned potential proposed more. The lowest form at the site was taken, which needn't be the lowest in the cell. Where hops were searched, it then settled, step by step, into any lower minimum that it reaches with its electrons kept, either over less than 0.2 eV or, if that minimum is no hop away, by a way no higher than its lowest hop. Values are for the settled form unless they say otherwise. A vacancy lies at that O site of the perfect film which is left over when all O are matched to those by the least movement, so it can move while trapped electrons stay on some of the same metals. An ionised one often settles at another site, and its main level then includes that move. Annealing, which wasn't done, would let an ionised one find lower sites and the glass close up further about it, and so raise its levels. Where no other start held two electrons, some moved metals or an O by 1 to 3 Å to make room for them, and how fast such a form arises is unknown. A hop moves an O or H by over 1.5 Å to another site, or changes what an H is bonded to. It keeps any trapped electrons at every minimum and saddle on its way, and in r²SCAN has a barrier back of at least 0.15 eV. Its barrier is r²SCAN's highest saddle over the start, with no zero-point energy or correction for images. Where it has several, those within 0.1 eV of that one were tested too, and some lower ones, as where its prefactor is large. Its rate adds the waiting time over any of them that lengthens the wait by a quarter or more in some method. An untested one may still be the slowest. A rate is along that one way, and counts no time in any minimum but the start. A hop's end may fall further. A single hop may be undone, so these aren't the activation energies of diffusion. Climbing-image nudged elastic bands (NEBs) ran towards the likeliest neighbouring minima. A saddle was sought at each hump, and any that converged was relaxed down both sides, until saddles, or NEBs with no hump, joined the two ends, or a few rounds had run. The lowest hops found are given, with each sort of end in turn. Rates are from harmonic transition-state theory with quantum modes and no thermal expansion, times Skodje and Truhlar's tunnelling factor for a parabolic barrier. A prefactor is one saddle's rate divided by exp(−barrier/kT), so it includes the zero-point energy, which the barrier leaves out. Every method's rate has r²SCAN's prefactor, in which any other mode within 15 cm⁻¹ of zero counts as 15. The modes are the whole cell's, at the lower cutoff. Structures and charges are r²SCAN's. A metal counts as bonded to O and to H within 2.65 and 2.45 Å for In and 2.65 and 2.45 Å for Mg. A bond to O is broken or made if it passes that by 0.15 Å on both sides. Coordinates are in Å from the O, the vacant site, the H or the middle of two H.", "film's_making": "The film is modelled by 6 cubic and periodic cells of 145 atoms, with no surface and no hydrogen of their own. They're fully oxidised (In at +3, Mg at +2), so no cation dopes them, and they have no carriers. A learned potential cooled each from a melt, at 30 K/ps from 1,900 to 700 K, at no pressure. Its cations began mixed at random, and cells so small can't show whether they would separate. 2 more of this film's cells were dropped for beginning to crystallise. r²SCAN relaxed the cells to zero pressure, though a cube keeps a shear stress, mostly of 1 to 2 GPa, and aged them: it put a vacancy (neutral, and +2) or a proton at each O, or a hydride beside each metal atom, relaxed, undid that and relaxed again, and kept forms that were over 0.04 eV lower with no O–O or metal–metal bond. A wider search can still find lower ones. A sputtered or ALD film isn't made so, and its structure may differ.", "known_errors": "A random sample of defects was repeated, across some tens of amorphous oxides of In or Sn with various other cations. At the same structures, 55 r²SCAN barriers differed in VASP by 0.04 eV (root mean square; 5% of their mean). Against the RPA at the same structures, 227 barriers differed by 14% of their mean in r²SCAN, 8% in HSE06, 7% in DD-PBE0 and 18% in HISS (root mean squares). On average r²SCAN's were 7% lower, and HISS's 7% higher. The following tests are of the same methods in amorphous In–Ga–Zn oxides, and not in this film. At 34 sites r²SCAN's search was repeated with twice the effort and another seed. Of their 50 lowest barriers, 37 stayed within 0.05 eV. The rest moved by a median of 24%, and three several-fold, mostly as the defect began in another form. At the full cutoff and with opposite finite differences, 12 hops' r²SCAN prefactors moved by 0.08 of a decade (root mean square; 20%), but the harmonic approximation itself wasn't tested. Converged again in cells eight times as large, in r²SCAN at the lower cutoff, 61 barriers moved by 0.10 eV (root mean square; 12% of their mean), and most where the defect rearranges the film widely. Nine more had saddles whose filled level lay over r²SCAN's conduction edge or within 0.3 eV of it, and at least four of those ionised. Even with their electrons kept at the defect, the nine fell by 25% on average (17% in HSE06 at those structures), and two by over 75%. ", "lab_check": "Nothing that this method gives for defects in this film has been checked against measurements. Against six measured amorphous oxides with Sn or Mg, HSE06's gaps were on average 31% too narrow, and HISS's and DD-PBE0's 12 and 15% off (root mean squares). What follows is of the same method in oxides of In, Ga and Zn alone. We found no measured barrier or rate that is known to be this defect's, so these values are unchecked. Models of films' anneals and transistors' drift that were built on like calculations have missed their tests against measurements.", "cell": {"atoms": "In50 Mg10 O85", "side_Å": 12.35, "film's_density_g/cm³": 6.47}, "site": "cell 6, site 125 (In4), an O that was chosen at random, apart from its cell's others", "charges": [{"charge": "+2", "start": {"vacant_O_site_in_the_perfect_film,_which_isn't_the_chosen_one": {"its_metals_(and_how_many_O_each_has)": "Mg at 1.98 Å (5 O), In at 2.13 Å (6 O), In at 2.14 Å (5 O), Mg at 2.19 Å (6 O)", "Bader_charge_e": -1.45, "electron's_potential_energy_over_the_mean_at_O_eV": 0.63}}, "search": "12 relaxations at neighbouring places, 24 NEBs and 24 saddles", "hops": [{"hop": "the vacancy moves", "saddles_on_the_way": 3, "film's_change": {"furthest_move": "O by 1.87 Å", "move_over_0.5_Å": "6 O and 3 In", "bonds_broken": "9 In–O", "bonds_made": "8 In–O"}, "saddle": {"its_unstable_mode_moves_most": "O", "moving_O's_metals": "Mg at 1.89 Å (5 O), Mg at 1.95 Å (5 O), In at 2.01 Å (6 O)", "atoms_within_3.5_Å_of_the_moving_O_xyz": "O 0.00 0.00 0.00; Mg 0.26 -0.03 -1.87; Mg -1.94 0.18 0.09; In 0.73 0.94 1.62; O -1.66 0.74 -1.90; O -1.50 0.38 2.16; O 2.14 0.75 -1.66; O 2.35 -0.54 1.48; O 0.15 -2.12 -2.13; O -2.56 -1.76 0.38; In 1.62 -2.51 1.37; In -1.26 2.79 -1.24; In -1.31 -2.95 -0.87; O 1.93 2.69 0.58; O -2.66 2.11 0.26; In 3.38 -0.33 -0.42; O -0.08 -2.20 2.68", "imaginary_wavenumber_cm⁻¹": 90}, "end": {"metals_about_the_emptied_site": "In2Mg2"}, "end_over_the_start_eV": {"r²SCAN": 0.04, "HSE06": 0.03, "DD-PBE0": 0.02, "HISS": -0.03, "HSE06, relaxed": 0.01}, "barrier_eV": {"r²SCAN": 0.69, "HSE06": 0.76, "DD-PBE0": 0.76, "HISS": 0.82, "HSE06, relaxed": 0.76}, "barrier's_range_across_methods": {"eV": 0.13, "percent_of_their_mean": 17}, "repeats": [{"method": "Exact exchange with RPA correlation in our DFT code, on r²SCAN's orbitals, with a screening cutoff of 200 eV and at the same k-point and structures. The program warns of so coarse a mesh, but in one InGaZnO₄ cell a 2×2×2 one moved a level and two barriers by under 0.01 eV (about 1% of a barrier).", "barrier_eV": 0.77}, {"method": "r²SCAN in VASP 6.6.1, with its usual PAW potentials (In_d, Mg_pv, O and H), at 600 eV and at the same k-point and structures. Where a filled level lies within 0.5 eV of the conduction edge, the lower of a singlet and a triplet is taken. A charged cell's PBEsol start warns of BRMIX, as it begins from neutral atoms.", "barrier_eV": 0.66}], "zero-point_change_eV": -0.04, "rates": {"100 °C": {"prefactor_THz": 170.0, "log10_of_the_rate_per_second": {"r²SCAN": 4.9, "HSE06": 4.0, "DD-PBE0": 4.0, "HISS": 3.2, "HSE06, relaxed": 4.0}, "range_in_decades": 1.7}, "250 °C": {"prefactor_THz": 160.0, "log10_of_the_rate_per_second": {"r²SCAN": 7.6, "HSE06": 6.9, "DD-PBE0": 6.9, "HISS": 6.3, "HSE06, relaxed": 6.9}, "range_in_decades": 1.2}, "400 °C": {"prefactor_THz": 160.0, "log10_of_the_rate_per_second": {"r²SCAN": 9.0, "HSE06": 8.5, "DD-PBE0": 8.5, "HISS": 8.1, "HSE06, relaxed": 8.5}, "range_in_decades": 0.9}}}, {"hop": "the vacancy moves", "saddles_on_the_way": 2, "film's_change": {"furthest_move": "O by 2.53 Å", "move_over_0.5_Å": "3 O, 2 In and 1 Mg", "bonds_broken": "3 In–O and 1 Mg–O", "bonds_made": "4 In–O"}, "saddle": {"its_unstable_mode_moves_most": "O", "moving_O's_metals": "Mg at 1.93 Å (4 O), Mg at 1.96 Å (4 O), In at 2.05 Å (6 O)", "atoms_within_3.5_Å_of_the_moving_O_xyz": "O 0.00 0.00 0.00; Mg 0.97 1.18 -1.18; Mg -1.25 1.40 0.56; In -0.83 -1.85 -0.30; O 0.36 2.56 0.08; O 0.37 -1.71 -2.14; In 2.00 -1.24 1.69; O -2.28 -1.31 1.26; O -0.92 1.50 2.47; O 0.65 -2.79 1.10; O 0.15 1.46 -2.93; In 1.23 2.28 2.03; O 2.72 0.77 1.77; O 0.48 -0.99 3.21", "imaginary_wavenumber_cm⁻¹": 42}, "end": {"metals_about_the_emptied_site": "In2Mg2"}, "end_over_the_start_eV": {"r²SCAN": 0.84, "HSE06": 0.96, "DD-PBE0": 0.97, "HISS": 1.1, "HSE06, relaxed": 0.91}, "barrier_eV": {"r²SCAN": 1.09, "HSE06": 1.21, "DD-PBE0": 1.21, "HISS": 1.31, "HSE06, relaxed": 1.19}, "barrier's_range_across_methods": {"eV": 0.22, "percent_of_their_mean": 18}, "zero-point_change_eV": -0.03, "rates": {"100 °C": {"prefactor_THz": 80.0, "log10_of_the_rate_per_second": {"r²SCAN": -0.9, "HSE06": -2.4, "DD-PBE0": -2.4, "HISS": -3.9, "HSE06, relaxed": -2.2}, "range_in_decades": 3.0}, "250 °C": {"prefactor_THz": 76.0, "log10_of_the_rate_per_second": {"r²SCAN": 3.3, "HSE06": 2.2, "DD-PBE0": 2.2, "HISS": 1.2, "HSE06, relaxed": 2.4}, "range_in_decades": 2.1}, "400 °C": {"prefactor_THz": 74.0, "log10_of_the_rate_per_second": {"r²SCAN": 5.7, "HSE06": 4.8, "DD-PBE0": 4.8, "HISS": 4.0, "HSE06, relaxed": 5.0}, "range_in_decades": 1.7}}}, {"hop": "the vacancy moves", "saddles_on_the_way": 3, "film's_change": {"furthest_move": "O by 2.81 Å", "move_over_0.5_Å": "8 O, 2 In and 1 Mg", "bonds_broken": "9 In–O and 1 Mg–O", "bonds_made": "7 In–O and 2 Mg–O"}, "saddle": {"its_unstable_mode_moves_most": "O", "moving_O's_metals": "In at 2.09 Å (6 O), In at 2.27 Å (6 O), In at 2.35 Å (6 O)", "atoms_within_3.5_Å_of_the_moving_O_xyz": "O 0.00 0.00 0.00; In 1.86 -0.95 0.15; In 0.55 2.16 0.44; In -0.97 -1.15 -1.80; O 0.30 -2.47 -0.67; O -2.55 -0.05 -0.91; O -1.59 2.06 0.76; O 2.46 1.15 0.19; In -2.50 0.32 1.27; Mg -2.05 1.95 -1.26; O -0.07 2.80 -1.40; In -0.21 -2.92 1.33; O 0.34 -0.33 -3.24; O 1.49 -2.05 2.19; O -1.54 0.00 3.10", "imaginary_wavenumber_cm⁻¹": 39}, "end": {"metals_about_the_emptied_site": "In4"}, "end_over_the_start_eV": {"r²SCAN": 0.87, "HSE06": 0.83, "DD-PBE0": 0.83, "HISS": 0.74, "HSE06, relaxed": 0.82}, "barrier_eV": {"r²SCAN": 1.15, "HSE06": 1.02, "DD-PBE0": 1.01, "HISS": 0.84}, "barrier's_range_across_methods": {"eV": 0.31, "percent_of_their_mean": 31}, "zero-point_change_eV": 0.02, "rates": {"100 °C": {"prefactor_THz": 11.0, "log10_of_the_rate_per_second": {"r²SCAN": -2.5, "HSE06": -0.7, "DD-PBE0": -0.6, "HISS": 1.7}, "range_in_decades": 4.2}, "250 °C": {"prefactor_THz": 14.0, "log10_of_the_rate_per_second": {"r²SCAN": 2.1, "HSE06": 3.3, "DD-PBE0": 3.4, "HISS": 5.1}, "range_in_decades": 3.0}, "400 °C": {"prefactor_THz": 16.0, "log10_of_the_rate_per_second": {"r²SCAN": 4.6, "HSE06": 5.6, "DD-PBE0": 5.6, "HISS": 6.9}, "range_in_decades": 2.3}}, "notes": ["At the saddle, a run in relaxed HSE06 failed."]}]}, {"charge": "0", "start": {"vacant_O_site_in_the_perfect_film": {"its_metals_(and_how_many_O_each_has)": "In at 2.14 Å (5 O), In at 2.19 Å (6 O), In at 2.26 Å (6 O), In at 2.26 Å (6 O)", "Bader_charge_e": -1.3, "electron's_potential_energy_over_the_mean_at_O_eV": -0.14}, "trapped_electrons": {"of_the_highest_filled_level": "In with 4 O has 22% (and gains 0.67 e), In with 5 O has 7% (and gains 0.25 e)", "closest_of_those_metals": "In–In at 3.08 Å, against 3.23 in the perfect film"}}, "search": "13 relaxations at neighbouring places, 11 NEBs and 15 saddles", "ionising": "It can give electrons to the conduction band. In r²SCAN the lowest such way found has its top 0.09 eV over the start. That is only an upper bound, and has no rate, since the band lies well over its true edge at this k-point.", "hops": "None with a converged saddle and its electrons trapped all the way was found within about 3.5 eV, which doesn't show that there is none.", "notes": ["The search went on past any minimum in which its electrons stayed on the same two metals, or in the same lone pair of a Sn, Sb or Ge, and counted that as its own site."]}], "note_on_the_runs": "A run of rough relaxations has up to four, with the time of all and the steps of the longest.", "run_times": ["rough r²SCAN relaxations of a search, in our DFT code, 7 runs (144 atoms): 33 to 981 s each on 4 vCPUs (AMD EPYC, Intel Xeon).", "rough r²SCAN bands, with their saddles and descents, in our DFT code, 35 runs (144 atoms): 245 to 3,141 s each on 4 vCPUs (AMD EPYC, Intel Xeon).", "r²SCAN saddle search and single point, in our DFT code, 4 runs (144 atoms): 166 to 800 s each on 8 vCPUs (AMD EPYC, Intel Xeon).", "single points in HSE06, DD-PBE0, HISS, with the search for lower states, in our DFT code, 6 runs (144 atoms): 467 to 1,091 s each on 16 vCPUs (AMD EPYC, Intel Xeon).", "HSE06 saddle search and single point, in our DFT code, 2 runs (144 atoms): 659 to 1,829 s each on 16 vCPUs (AMD EPYC, Intel Xeon).", "r²SCAN relaxation and single point, in our DFT code, 3 runs (144 atoms): 231 to 423 s each on 8 vCPUs (Intel Xeon).", "HSE06 relaxation and single point, in our DFT code, 3 runs (144 atoms): 269 to 502 s each on 16 vCPUs (AMD EPYC, Intel Xeon).", "the whole cell's rough r²SCAN force constants, by finite differences, in our DFT code, 4 runs (144 atoms): 130 to 165 s each on one H100.", "single point with r²SCAN, then the RPA, in our DFT code, 2 runs (144 atoms): 70 to 76 s each on one H100."]}